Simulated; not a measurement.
{"formula": "CaTi2O5", "space_group": "C2", "property": "Raman spectrum", "method": {"name": "harmonic modes at Γ, from force constants, Born charges and Raman tensors by perturbation theory in r²SCAN, with Placzek's formula for a powder's areas at 532 nm and 300 K, off resonance", "program": "The DFT code, with our own scripts for the modes, their symmetries and their areas", "known_error": "In our tests on 40 insulators, half of 110 measured Raman lines were met within 1.4%, and nine in ten within 7%; none of those crystals had an imaginary mode at Γ."}, "notes": ["Strongest means of largest area. Widths aren't calculated, and a narrow line may stand taller.", "A mode whose frequency is imaginary or zero has no Raman strength.", "Only a few kinds of bond are examined in naming a mode's motion, so it may also stretch others.", "A negative frequency is an imaginary one.", "Stability away from Γ wasn't calculated.", "The remaining notes are on the crystal's structure and ground state.", "The gap in r²SCAN is typically 20 to 30% too narrow, by our tests."], "caution": "Some of these results are doubtful; see the notes after them.", "values": {"lines_allowed_by_symmetry": 69, "strongest_line_cm-1": null, "strongest_line_percent_of_area": null, "strongest_line_efficiency_1e-9_per_cm_per_sr": null, "total_efficiency_1e-9_per_cm_per_sr": null, "lines": [{"frequency_cm-1": -82, "symmetry": "B", "area_percent_of_strongest": null, "kinetic_energy_and_motion": "Ca 72%, O 17%"}, {"frequency_cm-1": -25, "symmetry": "B", "area_percent_of_strongest": null, "kinetic_energy_and_motion": "Ca 60%, O 33%"}, {"frequency_cm-1": 89, "symmetry": "B", "area_percent_of_strongest": null, "kinetic_energy_and_motion": "Ca 60%, O 32%"}, {"frequency_cm-1": 111, "symmetry": "B", "area_percent_of_strongest": null, "kinetic_energy_and_motion": "Ti 58%, O 25%, Ca 18%"}, {"frequency_cm-1": 113, "symmetry": "A", "area_percent_of_strongest": null, "kinetic_energy_and_motion": "Ti 42%, Ca 38%, O 20%"}, {"frequency_cm-1": 116, "symmetry": "A", "area_percent_of_strongest": null, "kinetic_energy_and_motion": "O 45%, Ti 41%"}, {"frequency_cm-1": 127, "symmetry": "B", "area_percent_of_strongest": null, "kinetic_energy_and_motion": "Ti 55%, O 27%, Ca 17%"}, {"frequency_cm-1": 127, "symmetry": "A", "area_percent_of_strongest": null, "kinetic_energy_and_motion": "Ca 44%, Ti 41%, O 15%"}, {"frequency_cm-1": 132, "symmetry": "A", "area_percent_of_strongest": null, "kinetic_energy_and_motion": "Ca 50%, Ti 36%"}, {"frequency_cm-1": 144, "symmetry": "B", "area_percent_of_strongest": null, "kinetic_energy_and_motion": "O 61%, Ti 21%, Ca 18%"}, {"frequency_cm-1": 153, "symmetry": "B", "area_percent_of_strongest": null, "kinetic_energy_and_motion": "Ti 77%, O 19%"}, {"frequency_cm-1": 155, "symmetry": "A", "area_percent_of_strongest": null, "kinetic_energy_and_motion": "Ca 66%, O 21%"}, {"frequency_cm-1": 168, "symmetry": "A", "area_percent_of_strongest": null, "kinetic_energy_and_motion": "Ca 64%, O 23%"}, {"frequency_cm-1": 179, "symmetry": "B", "area_percent_of_strongest": null, "kinetic_energy_and_motion": "O 44%, Ca 36%, Ti 19%"}, {"frequency_cm-1": 183, "symmetry": "A", "area_percent_of_strongest": null, "kinetic_energy_and_motion": "O 43%, Ca 34%, Ti 23%"}, {"frequency_cm-1": 183, "symmetry": "B", "area_percent_of_strongest": null, "kinetic_energy_and_motion": "Ca 56%, Ti 24%, O 19%"}, {"frequency_cm-1": 193, "symmetry": "B", "area_percent_of_strongest": null, "kinetic_energy_and_motion": "O 51%, Ca 26%, Ti 23%"}, {"frequency_cm-1": 197, "symmetry": "A", "area_percent_of_strongest": null, "kinetic_energy_and_motion": "Ti 89%"}, {"frequency_cm-1": 204, "symmetry": "A", "area_percent_of_strongest": null, "kinetic_energy_and_motion": "O 53%, Ti 42%"}, {"frequency_cm-1": 212, "symmetry": "B", "area_percent_of_strongest": null, "kinetic_energy_and_motion": "O 42%, Ti 38%, Ca 20%"}, {"frequency_cm-1": 218, "symmetry": "B", "area_percent_of_strongest": null, "kinetic_energy_and_motion": "Ti 49%, O 37%"}, {"frequency_cm-1": 229, "symmetry": "A", "area_percent_of_strongest": null, "kinetic_energy_and_motion": "O 64%, Ti 34%"}, {"frequency_cm-1": 232, "symmetry": "A", "area_percent_of_strongest": null, "kinetic_energy_and_motion": "O 53%, Ti 44%"}, {"frequency_cm-1": 237, "symmetry": "A", "area_percent_of_strongest": null, "kinetic_energy_and_motion": "O 48%, Ti 40%"}, {"frequency_cm-1": 244, "symmetry": "B", "area_percent_of_strongest": null, "kinetic_energy_and_motion": "O 62%, Ti 29%"}, {"frequency_cm-1": 254, "symmetry": "B", "area_percent_of_strongest": null, "kinetic_energy_and_motion": "O 63%, Ti 36%"}, {"frequency_cm-1": 255, "symmetry": "A", "area_percent_of_strongest": null, "kinetic_energy_and_motion": "O 90%"}, {"frequency_cm-1": 267, "symmetry": "B", "area_percent_of_strongest": null, "kinetic_energy_and_motion": "O 77%, Ti 19%"}, {"frequency_cm-1": 270, "symmetry": "A", "area_percent_of_strongest": null, "kinetic_energy_and_motion": "O 86%"}, {"frequency_cm-1": 278, "symmetry": "B", "area_percent_of_strongest": null, "kinetic_energy_and_motion": "O 80%"}, {"frequency_cm-1": 282, "symmetry": "A", "area_percent_of_strongest": null, "kinetic_energy_and_motion": "O 55%, Ti 41%"}, {"frequency_cm-1": 293, "symmetry": "A", "area_percent_of_strongest": null, "kinetic_energy_and_motion": "O 92%"}, {"frequency_cm-1": 309, "symmetry": "B", "area_percent_of_strongest": null, "kinetic_energy_and_motion": "O 76%, Ti 18%"}, {"frequency_cm-1": 317, "symmetry": "B", "area_percent_of_strongest": null, "kinetic_energy_and_motion": "Ti 59%, O 39%"}, {"frequency_cm-1": 318, "symmetry": "A", "area_percent_of_strongest": null, "kinetic_energy_and_motion": "O 86%"}, {"frequency_cm-1": 327, "symmetry": "A", "area_percent_of_strongest": null, "kinetic_energy_and_motion": "O 86%"}, {"frequency_cm-1": 332, "symmetry": "A", "area_percent_of_strongest": null, "kinetic_energy_and_motion": "O 70%, Ti 29%"}, {"frequency_cm-1": 332, "symmetry": "B", "area_percent_of_strongest": null, "kinetic_energy_and_motion": "O 79%, Ti 16%"}, {"frequency_cm-1": 338, "symmetry": "B", "area_percent_of_strongest": null, "kinetic_energy_and_motion": "O 92%"}, {"frequency_cm-1": 354, "symmetry": "A", "area_percent_of_strongest": null, "kinetic_energy_and_motion": "O 55%, Ti 40%"}, {"frequency_cm-1": 357, "symmetry": "B", "area_percent_of_strongest": null, "kinetic_energy_and_motion": "O 85%"}, {"frequency_cm-1": 357, "symmetry": "A", "area_percent_of_strongest": null, "kinetic_energy_and_motion": "O 88%"}, {"frequency_cm-1": 364, "symmetry": "B", "area_percent_of_strongest": null, "kinetic_energy_and_motion": "O 79%, Ti 19%"}, {"frequency_cm-1": 389, "symmetry": "A", "area_percent_of_strongest": null, "kinetic_energy_and_motion": "O 75%, Ti 24%"}, {"frequency_cm-1": 421, "symmetry": "B", "area_percent_of_strongest": null, "kinetic_energy_and_motion": "O 85%"}, {"frequency_cm-1": 434, "symmetry": "A", "area_percent_of_strongest": null, "kinetic_energy_and_motion": "O 74%, Ti 25%"}, {"frequency_cm-1": 434, "symmetry": "B", "area_percent_of_strongest": null, "kinetic_energy_and_motion": "O 46%, Ti 45%"}, {"frequency_cm-1": 446, "symmetry": "A", "area_percent_of_strongest": null, "kinetic_energy_and_motion": "O 66%, Ti 34%"}, {"frequency_cm-1": 461, "symmetry": "A", "area_percent_of_strongest": null, "kinetic_energy_and_motion": "O 89%; stretches Ti–O"}, {"frequency_cm-1": 467, "symmetry": "B", "area_percent_of_strongest": null, "kinetic_energy_and_motion": "O 83%, Ti 17%"}, {"frequency_cm-1": 481, "symmetry": "A", "area_percent_of_strongest": null, "kinetic_energy_and_motion": "O 80%, Ti 19%; stretches Ti–O"}, {"frequency_cm-1": 493, "symmetry": "B", "area_percent_of_strongest": null, "kinetic_energy_and_motion": "O 95%; stretches Ti–O"}, {"frequency_cm-1": 499, "symmetry": "A", "area_percent_of_strongest": null, "kinetic_energy_and_motion": "O 59%, Ti 40%; stretches Ti–O"}, {"frequency_cm-1": 502, "symmetry": "A", "area_percent_of_strongest": null, "kinetic_energy_and_motion": "O 81%, Ti 18%"}, {"frequency_cm-1": 502, "symmetry": "B", "area_percent_of_strongest": null, "kinetic_energy_and_motion": "O 89%"}, {"frequency_cm-1": 512, "symmetry": "B", "area_percent_of_strongest": null, "kinetic_energy_and_motion": "O 98%; stretches Ti–O"}, {"frequency_cm-1": 525, "symmetry": "A", "area_percent_of_strongest": null, "kinetic_energy_and_motion": "O 98%; stretches Ti–O"}, {"frequency_cm-1": 550, "symmetry": "B", "area_percent_of_strongest": null, "kinetic_energy_and_motion": "O 69%, Ti 29%; stretches Ti–O"}, {"frequency_cm-1": 597, "symmetry": "A", "area_percent_of_strongest": null, "kinetic_energy_and_motion": "O 98%; stretches Ti–O"}, {"frequency_cm-1": 636, "symmetry": "B", "area_percent_of_strongest": null, "kinetic_energy_and_motion": "O 78%, Ti 22%; stretches Ti–O"}, {"frequency_cm-1": 643, "symmetry": "B", "area_percent_of_strongest": null, "kinetic_energy_and_motion": "O 98%; stretches Ti–O"}, {"frequency_cm-1": 647, "symmetry": "B", "area_percent_of_strongest": null, "kinetic_energy_and_motion": "O 81%, Ti 19%; stretches Ti–O"}, {"frequency_cm-1": 661, "symmetry": "A", "area_percent_of_strongest": null, "kinetic_energy_and_motion": "O 78%, Ti 21%; stretches Ti–O"}, {"frequency_cm-1": 721, "symmetry": "B", "area_percent_of_strongest": null, "kinetic_energy_and_motion": "O 92%; stretches Ti–O"}, {"frequency_cm-1": 739, "symmetry": "A", "area_percent_of_strongest": null, "kinetic_energy_and_motion": "O 94%; stretches Ti–O"}, {"frequency_cm-1": 771, "symmetry": "B", "area_percent_of_strongest": null, "kinetic_energy_and_motion": "O 87%; stretches Ti–O"}, {"frequency_cm-1": 791, "symmetry": "A", "area_percent_of_strongest": null, "kinetic_energy_and_motion": "O 75%, Ti 24%; stretches Ti–O"}, {"frequency_cm-1": 837, "symmetry": "A", "area_percent_of_strongest": null, "kinetic_energy_and_motion": "O 82%, Ti 18%; stretches Ti–O"}, {"frequency_cm-1": 850, "symmetry": "B", "area_percent_of_strongest": null, "kinetic_energy_and_motion": "O 87%; stretches Ti–O"}], "optical_modes_by_where_symmetry_allows_them": {"Raman and infrared": "34A + 35B"}, "mean_electronic_permittivity": 4.88}, "structure": {"cell": {"a": 16.836, "b": 3.795, "c": 9.074, "beta": 100.66}, "sites": [["Ca", "2a", 0, 0, 0], ["Ca", "4c", 0.1613, 0.9964, 0.5229], ["Ti", "4c", 0.0404, 0.5142, 0.7061], ["Ti", "4c", 0.1551, 0.494, 0.1916], ["Ti", "4c", 0.2075, 0.4923, 0.8706], ["O", "2b", 0, 0.494, 0.5], ["O", "4c", 0.0448, 0.993, 0.7195], ["O", "4c", 0.0447, 0.4928, 0.1776], ["O", "4c", 0.1135, 0.4931, 0.9359], ["O", "4c", 0.1568, 0.4947, 0.6751], ["O", "4c", 0.1696, 0.9937, 0.1654], ["O", "4c", 0.1956, 0.4951, 0.3889], ["O", "4c", 0.2376, 0.993, 0.8936]], "relaxed_in": "r²SCAN", "starting_structure": "a guess, made by putting other elements into another crystal's structure, and relaxing or resizing it with learned potentials"}, "ground_state": {"method": "r²SCAN", "program": "dft", "energy_above_hull_meV_per_atom": 44, "magnetic_order": "none"}, "notes_on_the_results": {"notes": ["By the unsettled areas, the line of largest area above 50 cm⁻¹, at 229 cm⁻¹ and of symmetry A, has an efficiency of 396 × 10⁻⁹ per cm and steradian, and 8% of the area of all the transverse lines above 50 cm⁻¹. Together, they have 5160 × 10⁻⁹ per cm and steradian.", "The line at 132 cm⁻¹ is 88% as strong as the strongest, so a small error could make them change places.", "No strongest line or area counts as a value, since the structure is unstable as calculated.", "In the vibration at 229 cm⁻¹, with the largest move of an atom taken as 0.1 Å, the first-order changes of length include −0.07 to +0.07 Å for Ti–O (1.79 to 2.09 Å long, and changing most at 1.82) and −0.02 to +0.03 Å for Ca–O (2.35 to 2.81 Å long, and changing most at 2.49).", "For the three strongest lines by the unsettled areas, the sites with at least 15% of the kinetic energy are: O1 (31%) and Ti1 (19%) in the A line at 229 cm⁻¹; Ca2 (30%), Ca1 (20%) and Ti1 (18%) in the A line at 132 cm⁻¹; Ca1 (36%) and Ti1 (22%) in the A line at 113 cm⁻¹. An element's sites are numbered in the structure's order.", "An imaginary frequency means that in r²SCAN the crystal would distort along that vibration. Moving the atoms along the vibration at 82i cm⁻¹ would lower the space group to P1.", "Polar modes are given at their transverse frequencies, with only the Raman area that is scattered within about 15 cm⁻¹ of those. Their longitudinal and oblique waves scatter at other frequencies, up to 886 cm⁻¹, and are left out of the lines, the total and the shares.", "The remaining notes are on the crystal's structure and ground state.", "The crystal lies 44 meV per atom above another structure of this formula, one built by analogy with a form of CaGe₂O₅, in space group Pbam."]}, "run_times": {"this_property": ["r²SCAN DFPT Γ-point phonons, permittivity and Born charges with their ground state (24 atoms, 36 k-points, further k-points of its own for the field's response): 81 s on 16 vCPUs (AMD EPYC).", "r²SCAN DFPT Raman tensors and χ⁽²⁾ with their ground state (24 atoms, 32 k-points, 147-point k-mesh for the density and further k-points of its own for the field's response): 2.1 min on 16 vCPUs (AMD EPYC).", "Together these used 55 vCPU-minutes."]}}